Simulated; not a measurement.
{"material": "perovskite KTaO₃ with 6 Na for K in 8 formula units, with its cations in a quasi-random order, stress-free", "wanted": "its energy against competing phases", "series": ["perovskite KTaO₃ with n times 1 Na for K, with its cations in a quasi-random order, stress-free: the share changes"], "method": "Plane-wave PAW DFT in VASP 6.6.1 (a patched build, r10), at 0 K and without spin, in a neutral periodic cell, K₂Na₆Ta₈O₂₄. It has a cutoff of 600 eV, mostly the GW potentials, a correction for Pulay stress, and 8 k-points, moved a quarter of a step off Γ. Its cations' order is the one in that cell whose pair correlations are nearest to a random alloy's. The learned potential PET-MAD searched for distortions from 34 shaken starts, and PBEsol relaxed its lowest 2 minima and went on from the lowest. As the cell repeats, its remaining K atoms form endless rows of sites under 4 Å apart. Each functional relaxed the atoms and the lattice itself, and went on downhill wherever a vibration at Γ was unstable, alone or with a strain, whose stiffness was taken from the learned potential. So only distortions with this cell's period were tried. Each other phase has its own search and relaxations, in a cell and on a k-mesh of its own. HSE06's energies are for the r²SCAN+rVV10 structures, as PBEsol's on a fine k-mesh plus the hybrid's change from it on a coarse one.", "definitions": "A formula unit is that of the undoped host, KTaO₃, with its share of any added or missing atoms. Energies have no zero-point or thermal part, and no surfaces. A cell's framework is the bonds of the cations on Ta's sites, up to 1.3 times each one's mean length. The cell counts as its phase while it keeps most of the ideal framework's bonds, gains few others, and keeps roughly its shape, so it may be tilted, distorted, or rebuilt around a dopant. Coordinations are Hoppe's effective ones. Other compounds of these elements, which weren't tried, may lie lower.", "known_errors": ["These energies have no check against measurements for such oxides.", "In four cases, finer k-meshes moved these energies by up to 1.5 meV per formula unit (6% of that difference), and HSE06's by up to 4 meV (1% of that one).", "A doped cell is one arrangement, and not an average over them. So the arrangement, and the cell's shape, can decide the sign of a change, and of a trend with the share.", "The learned potential slightly favours polar forms. Of the first 135 cells that were searched again from another seed, two ended lower, by 1 and 4 meV per formula unit. "], "a_formula_unit_could_split_into": {"perovskite KTaO₃": 0.25, "perovskite NaTaO₃": 0.75}, "its energy over the compounds into which it could split, in meV per formula unit": {"methods_agree_on_the_sign": "yes"}, "each_phase_in_r²SCAN+rVV10": {"perovskite": {"space_group": "P4_2mc", "a_b_c_A": [3.914, 3.914, 3.9], "volume_per_formula_unit_A3": 59.74, "mean_bond_A_and_coordination": {"Na": [2.599, 8.7], "K": [2.753, 10.9], "Ta": [1.981, 6.0]}, "framework's_bonds": {"ideal": 48, "lost": 0, "new": 0}, "largest_shift_from_an_ideal_site_A": 0.36, "HSE06_gap_eV": 3.9}, "perovskite KTaO₃": {"space_group": "Pm-3m", "a_b_c_A": [3.982, 3.982, 3.982], "volume_per_formula_unit_A3": 63.14, "mean_bond_A_and_coordination": {"K": [2.816, 12.0], "Ta": [1.991, 6.0]}, "framework's_bonds": {"ideal": 24, "lost": 0, "new": 0}, "largest_shift_from_an_ideal_site_A": 0.0, "HSE06_gap_eV": 3.58}, "perovskite NaTaO₃": {"space_group": "Pnma", "a_b_c_A": [3.866, 3.866, 3.871], "volume_per_formula_unit_A3": 57.84, "mean_bond_A_and_coordination": {"Na": [2.517, 7.7], "Ta": [1.979, 6.0]}, "framework's_bonds": {"ideal": 24, "lost": 0, "new": 0}, "largest_shift_from_an_ideal_site_A": 0.43, "HSE06_gap_eV": 4.28}}, "run_times": ["a search with the learned potential PET-MAD, 3 runs (20 to 40 atoms): 94 to 723 s each on 16 vCPUs (AMD EPYC, Intel Xeon).", "PBEsol relaxation in VASP, 3 runs (40 atoms): 258 to 397 s each on 32 vCPUs (AMD EPYC, Intel Xeon).", "PBEsol forces on displaced atoms in VASP, 3 runs (40 atoms): 778 to 1,142 s each on 32 vCPUs (AMD EPYC, Intel Xeon).", "r²SCAN+rVV10 relaxation in VASP, 3 runs (40 atoms): 590 to 1,364 s each on 32 vCPUs (AMD EPYC, Intel Xeon).", "PBEsol permittivity and Born charges by perturbation theory in VASP, 2 runs (40 atoms): 1,357 to 2,121 s each on 32 vCPUs (AMD EPYC, Intel Xeon).", "r²SCAN+rVV10 forces on displaced atoms in VASP, 4 runs (40 atoms): 807 to 1,228 s each on 32 vCPUs (AMD EPYC).", "r²SCAN+rVV10 forces on a crystal that slides across the grid in VASP, 7 runs (20 to 40 atoms): 260 to 1,415 s each on 16 vCPUs (AMD EPYC, Intel Xeon).", "r²SCAN+rVV10 relaxation under constant forces in VASP, 5 runs (40 atoms): 812 to 1,749 s each on 32 vCPUs (AMD EPYC, Intel Xeon).", "r²SCAN+rVV10 levels on a fine mesh in VASP (40 atoms): 829 s on 32 vCPUs (Intel Xeon).", "PBEsol relaxation under constant forces in VASP, 3 runs (40 atoms): 239 to 1,202 s each on 32 vCPUs (AMD EPYC).", "PBEsol levels on a fine mesh in VASP, 2 runs (40 atoms): 398 to 631 s each on 32 vCPUs (AMD EPYC, Intel Xeon).", "LDA relaxation in VASP (40 atoms): 672 s on 32 vCPUs (AMD EPYC).", "LDA forces on displaced atoms in VASP, 2 runs (40 atoms): 548 to 961 s each on 32 vCPUs (AMD EPYC).", "LDA permittivity and Born charges by perturbation theory in VASP (40 atoms): 1,105 s on 32 vCPUs (AMD EPYC).", "LDA relaxation under constant forces in VASP, 2 runs (40 atoms): 355 to 615 s each on 32 vCPUs (AMD EPYC).", "LDA levels on a fine mesh in VASP (40 atoms): 571 s on 32 vCPUs (AMD EPYC).", "HSE06 single point in VASP, 3 runs (20 to 40 atoms): 420 to 1,874 s each on 32 vCPUs (AMD EPYC).", "dielectric-dependent hybrid single point in VASP (40 atoms): 1,071 s on 32 vCPUs (AMD EPYC).", "PBEsol relaxation in VASP, 5 runs (20 atoms): 74 to 516 s each on 16 vCPUs (AMD EPYC, Intel Xeon).", "PBEsol forces on displaced atoms in VASP, 3 runs (20 atoms): 404 to 520 s each on 16 vCPUs (AMD EPYC, Intel Xeon).", "r²SCAN+rVV10 relaxation in VASP, 2 runs (20 atoms): 527 to 1,005 s each on 16 vCPUs (AMD EPYC, Intel Xeon).", "PBEsol permittivity and Born charges by perturbation theory in VASP, 2 runs (20 atoms): 509 to 524 s each on 16 vCPUs (AMD EPYC).", "r²SCAN+rVV10 forces on displaced atoms in VASP, 5 runs (20 atoms): 503 to 849 s each on 16 vCPUs (AMD EPYC, Intel Xeon).", "LDA relaxation in VASP, 2 runs (20 atoms): 160 to 279 s each on 16 vCPUs (AMD EPYC).", "LDA forces on displaced atoms in VASP, 3 runs (20 atoms): 144 to 421 s each on 16 vCPUs (AMD EPYC).", "PBEsol levels on a fine mesh in VASP, 2 runs (20 atoms): 158 to 189 s each on 16 vCPUs (AMD EPYC)."]}